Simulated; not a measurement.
{"property": "segregation of a dopant, solute or vacancy to a planar fault", "host": "GaSb", "host_structure": "zinc-blende", "fault": "coherent twin boundary on (1 1 1)", "guest": "Be on a site of Ga, at a charge of −1", "series": ["Guests on sites of Ga at the coherent twin boundary on (1 1 1) in zinc-blende GaSb"], "definition": "A segregation energy is that of the cell with the guest at a site, less that with it at the reference, 8.4 Å from the fault's middle. A negative one means that the fault binds the guest. The twin is a rotated one, which keeps the crystal's polarity. The cell has a uniform background of opposite charge, and no free carriers. The record is for this charge alone, which needn't be the stable one. The fault is polar: in r²SCAN an electron's potential energy steps by −0.009 eV across it, as the height rises towards the cation face. So a negative guest lies 0.009 eV higher anywhere below the fault, until free carriers screen the step. Its energies are shifted to count from the crystal on the other side, with the repeated cell's own field taken out. Every method takes r²SCAN's step, so they agree more than they otherwise would.", "method": "r²SCAN in our DFT code, with plane waves and PAW, in a fixed periodic cell of 240 sites, in which the faults lie 18 Å apart and the guest 15.0 Å from its images. The learned potential PET-MAD, which knows no charge, relaxed 20 starts, with the guest or its neighbours pushed off each site. r²SCAN relaxed every atom, from each ideal site, shaken and without symmetry. The plane waves faded out smoothly about a cutoff of 360 eV, with Gaussian smearing of 0.01 eV, and energies are taken to zero width. The k-mesh was 2×2×1, shifted off Γ. Our DFT code's search for lower electronic states ran on each final structure, and included magnetic ones. HSE06 and PBEsol repeated the main sites as single points on r²SCAN's structures, at 300 and 300 eV. The structures were scaled by 0.997 for PBEsol, which brings the pure host to that functional's own volume. As one of a random few per cent, r²SCAN's single points were repeated in VASP 6.6.1, at 520 eV and from our DFT code's moments. There is no spin–orbit coupling, and no vibration or temperature. Neighbours are listed out to 3.24 Å, or to 1.22 times the nearest one's distance if that is more.", "known_errors": "No segregation energy has been checked against a measurement. Wider or longer cells moved ten guests' energies by 0.003 eV (3%) on average, and at most by 0.019. A search with about three times the starts, and harder shakes, changed one of 32 cases drawn at random by over 0.01 eV: an interstitial H, by 0.08. None of those guests had a lone pair.", "segregation_energy_on_the_site_nearest_the_fault's_middle_eV": {"r2SCAN": 0.039, "HSE06": 0.037, "PBEsol": 0.04, "r2SCAN in VASP": 0.039}, "agreement": "The methods agree on the sign. They span 0.003, or 8% of their mean size.", "lowest_site_near_the_fault": {"height_ang": -4.88, "segregation_energy_eV": {"r2SCAN": 0.008, "HSE06": 0.008, "PBEsol": 0.008, "r2SCAN in VASP": 0.008}}, "sites": [{"height_ang": -1.34, "segregation_energy_eV": {"r2SCAN": 0.039, "HSE06": 0.037, "PBEsol": 0.04, "r2SCAN in VASP": 0.039}, "r2SCAN": {"without_the_guest": {"stacking": "hexagonal", "neighbours_ang": "3 Sb at 2.657, 1 Sb at 2.672", "bader_charge_e": 0.38}, "neighbours_ang": "3 Sb at 2.483, 1 Sb at 2.507", "move_off_the_site_ang": 0.01, "bader_charge_e": 1.47, "gap_on_a_mesh_that_misses_the_band_edges_eV": 1.02}}, {"height_ang": 2.22, "segregation_energy_eV": {"r2SCAN": 0.015, "HSE06": 0.012, "PBEsol": 0.011, "r2SCAN in VASP": 0.015}, "r2SCAN": {"without_the_guest": {"stacking": "cubic", "neighbours_ang": "4 Sb at 2.655", "bader_charge_e": 0.38}, "neighbours_ang": "2 Sb at 2.481, 2 Sb at 2.485", "move_off_the_site_ang": 0.01, "bader_charge_e": 1.47, "gap_on_a_mesh_that_misses_the_band_edges_eV": 1.02}}, {"height_ang": -4.88, "segregation_energy_eV": {"r2SCAN": 0.008, "HSE06": 0.008, "PBEsol": 0.008, "r2SCAN in VASP": 0.008}, "r2SCAN": {"without_the_guest": {"stacking": "cubic", "neighbours_ang": "4 Sb at 2.655", "bader_charge_e": 0.38}, "neighbours_ang": "4 Sb at 2.483", "move_off_the_site_ang": 0.01, "bader_charge_e": 1.47, "gap_on_a_mesh_that_misses_the_band_edges_eV": 1.02}}, {"height_ang": 5.76, "segregation_energy_eV": {"r2SCAN": 0.0}, "r2SCAN": {"without_the_guest": {"stacking": "cubic", "neighbours_ang": "4 Sb at 2.655", "bader_charge_e": 0.38}, "neighbours_ang": "4 Sb at 2.482", "move_off_the_site_ang": 0.0, "bader_charge_e": 1.47, "gap_on_a_mesh_that_misses_the_band_edges_eV": 1.02}}, {"height_ang": -8.42, "role": "the reference", "stands_at_eV": 0.008, "r2SCAN": {"without_the_guest": {"stacking": "cubic", "neighbours_ang": "4 Sb at 2.655", "bader_charge_e": 0.38}, "neighbours_ang": "4 Sb at 2.483", "move_off_the_site_ang": 0.01, "bader_charge_e": 1.47, "gap_on_a_mesh_that_misses_the_band_edges_eV": 1.03}}], "clean_fault_r2SCAN": {"energy_mJ_per_m2": 21.5, "expansion_along_the_normal_ang": 0.014, "volume_for_each_site_ang3": 28.85}, "perfect_crystal_r2SCAN": {"space_group": "F-43m (216)", "unstrained_cell_to_which_the_indices_refer": {"a_ang": 6.132, "b_ang": 6.132, "c_ang": 6.132, "alpha": 90.0, "beta": 90.0, "gamma": 90.0}, "bulk_modulus_at_fixed_shape_and_sites_GPa": 54, "unstrained_gap_eV": 0.42}, "structures_r2SCAN": {"about": "The atoms are those nearest the guest, in Å from it, with z along the fault's normal.", "cell_ang": [[13.009, -7.511, 0.0], [0.0, 15.021, 0.0], [0.0, 0.0, 35.433]], "at_a_height_of_-1.34_ang": ["Be 0.000 0.000 0.000", "Sb 2.026 1.170 -0.828", "Sb -0.002 -2.342 -0.828", "Sb -2.029 1.170 -0.828", "Sb -0.002 -0.001 2.507", "Ga 2.160 1.247 -3.470", "Ga 0.000 -2.495 -3.469", "Ga -2.160 1.247 -3.470", "Ga 2.159 3.694 -0.019", "Ga 4.278 0.022 -0.019", "Ga 2.119 -3.718 -0.019", "Ga -2.120 -3.718 -0.018", "Ga -4.280 0.022 -0.019", "Ga -2.160 3.694 -0.020", "Ga 2.117 1.222 3.528", "Ga -2.122 1.222 3.527", "Ga -0.003 -2.448 3.528"], "at_the_reference": ["Be 0.000 0.000 0.000", "Sb -0.002 0.000 2.482", "Sb 2.028 1.171 -0.822", "Sb -0.001 -2.343 -0.822", "Sb -2.030 1.170 -0.822", "Ga 2.160 1.245 -3.466", "Ga 2.117 -1.222 3.501", "Ga -2.160 1.246 -3.467", "Ga -2.121 -1.222 3.500", "Ga 0.000 -2.495 -3.467", "Ga -0.002 2.447 3.500", "Ga 2.161 3.694 -0.018", "Ga 4.280 0.024 -0.019", "Ga 2.118 -3.720 -0.020", "Ga -2.162 3.694 -0.020", "Ga -2.119 -3.720 -0.019", "Ga -4.281 0.024 -0.020"]}, "run_times": ["r²SCAN relaxation of the perfect crystal, in our DFT code (2 atoms): 9 s on 8 vCPUs (AMD EPYC).", "r²SCAN relaxation of a fault, with single points of it and of the perfect crystal, in our DFT code, 2 runs (20 to 40 atoms): 244 to 371 s each on 16 vCPUs (AMD EPYC, Intel Xeon).", "a search of a guest's sites and forms on the learned potential PET-MAD (240 atoms): 86 s on 16 vCPUs (AMD EPYC).", "r²SCAN runs of the wide cell without a guest, in our DFT code, 2 runs (240 atoms): 267 to 748 s each on 16 vCPUs (Intel Xeon).", "r²SCAN relaxation and single point of a guest at one site, in our DFT code, 5 runs (240 atoms): 913 to 1,571 s each on 16 vCPUs (AMD EPYC, Intel Xeon).", "HSE06 single points on r²SCAN's structures, in our DFT code (240 atoms): 8,886 s on 32 vCPUs (Intel Xeon).", "PBEsol search for the perfect crystal's volume, in our DFT code (2 atoms): 5 s on 8 vCPUs (AMD EPYC).", "PBEsol single points on r²SCAN's structures, in our DFT code, 4 runs (240 atoms): 508 to 852 s each on 16 vCPUs (AMD EPYC, AMD EPYC 9755)."]}